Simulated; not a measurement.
{"series": "The 180° wall on (10-10), the zigzag inversion boundary IDB*, in AlN, with Lu in place of Al, neutral, at (0.333, 0.667, 0) of the non-polar parent's cell", "what_changes": "the cell's width", "about": "These values are gathered from the members' own records, and the series may have further members that aren't given here. A pair of members is compared in the methods that have both. The methods disagree on it if two put it in opposite orders, each by more than any stated margin, and it's otherwise too close to tell if one is within that margin. Signs are counted likewise. A percentage is null where the mean size is within the margin. Agreement between methods doesn't show that they're right.", "quantities": [{"quantity": "the defect's binding energy to the wall, in eV", "methods_and_checks": ["Plane-wave PAW DFT at 0 K in the DFT code. The structures are r²SCAN+rVV10's, and the other methods are single points on those, scaled to their own lattices. No measured binding energy was found. In cells of 1.5 to 2.25 times the area, those of 54 cases in wurtzites changed on average by 7% of their mean size (one more took another form), three in PbTiO₃ by 27% and nine in HfO₂ by 23%."], "members": [{"member": "one defect to 93 Å²", "r²SCAN+rVV10": 0.027, "r²SCAN": 0.025, "PBEsol": 0.039, "LDA": 0.041, "HSE06": 0.043}, {"member": "one defect to 185 Å²", "r²SCAN+rVV10": 0.046, "r²SCAN": 0.039, "PBEsol": 0.058, "LDA": 0.06, "HSE06": 0.064}], "agreement": {"margin": 0.02, "all methods": {"on_each_member's_sign": {"agree": 2, "disagree": 0}, "on_each_pair's_order": {"agree": 0, "disagree": 0, "too_close_to_tell": 1}}, "r²SCAN against r²SCAN+rVV10": {"on_each_member's_sign": {"agree": 2, "disagree": 0}, "on_each_pair's_order": {"agree": 0, "disagree": 0, "too_close_to_tell": 1}, "mean_difference": -0.0045, "mean_absolute_difference_as_percent_of_the_mean_size": 12.3, "mean_absolute_difference_in_changes_between_members_as_percent_of_their_mean_size": null}, "PBEsol against r²SCAN+rVV10": {"on_each_member's_sign": {"agree": 2, "disagree": 0}, "on_each_pair's_order": {"agree": 0, "disagree": 0, "too_close_to_tell": 1}, "mean_difference": 0.012, "mean_absolute_difference_as_percent_of_the_mean_size": 32.9, "mean_absolute_difference_in_changes_between_members_as_percent_of_their_mean_size": null}, "LDA against r²SCAN+rVV10": {"on_each_member's_sign": {"agree": 2, "disagree": 0}, "on_each_pair's_order": {"agree": 0, "disagree": 0, "too_close_to_tell": 1}, "mean_difference": 0.014, "mean_absolute_difference_as_percent_of_the_mean_size": 38.4, "mean_absolute_difference_in_changes_between_members_as_percent_of_their_mean_size": null}, "HSE06 against r²SCAN+rVV10": {"on_each_member's_sign": {"agree": 2, "disagree": 0}, "on_each_pair's_order": {"agree": 0, "disagree": 0, "too_close_to_tell": 1}, "mean_difference": 0.017, "mean_absolute_difference_as_percent_of_the_mean_size": 46.6, "mean_absolute_difference_in_changes_between_members_as_percent_of_their_mean_size": null}}}, {"quantity": "the barrier of the step through the defect, as the mean of its two directions, less the clean wall's, in eV", "methods_and_checks": ["Plane-wave PAW DFT at 0 K in the DFT code. The structures are r²SCAN+rVV10's, and the other methods are single points on those, scaled to their own lattices. These barriers are for a periodic cell, and none has been checked against a measurement. In AlN eight defects' effects on one changed by 100% of their mean size, on average, in a cell of twice the area. The wall was held flat, so that all the rows of atoms in one plane reverse together. A wall that moves row by row meets lower barriers."], "members": [{"member": "one defect to 93 Å²", "r²SCAN+rVV10": 0.153, "r²SCAN": 0.161, "PBEsol": 0.118, "LDA": 0.114, "HSE06": 0.169}, {"member": "one defect to 185 Å²", "r²SCAN+rVV10": 0.017, "r²SCAN": 0.022, "PBEsol": -0.008, "LDA": -0.013, "HSE06": 0.018}], "agreement": {"margin": 0.02, "all methods": {"on_each_member's_sign": {"agree": 1, "disagree": 0, "too_close_to_tell": 1}, "on_each_pair's_order": {"agree": 1, "disagree": 0}}, "r²SCAN against r²SCAN+rVV10": {"on_each_member's_sign": {"agree": 1, "disagree": 0, "too_close_to_tell": 1}, "on_each_pair's_order": {"agree": 1, "disagree": 0}, "mean_difference": 0.0065, "mean_absolute_difference_as_percent_of_the_mean_size": 7.6, "mean_absolute_difference_in_changes_between_members_as_percent_of_their_mean_size": 2.2}, "PBEsol against r²SCAN+rVV10": {"on_each_member's_sign": {"agree": 1, "disagree": 0, "too_close_to_tell": 1}, "on_each_pair's_order": {"agree": 1, "disagree": 0}, "mean_difference": -0.03, "mean_absolute_difference_as_percent_of_the_mean_size": 35.3, "mean_absolute_difference_in_changes_between_members_as_percent_of_their_mean_size": 7.4}, "LDA against r²SCAN+rVV10": {"on_each_member's_sign": {"agree": 1, "disagree": 0, "too_close_to_tell": 1}, "on_each_pair's_order": {"agree": 1, "disagree": 0}, "mean_difference": -0.0345, "mean_absolute_difference_as_percent_of_the_mean_size": 40.6, "mean_absolute_difference_in_changes_between_members_as_percent_of_their_mean_size": 6.6}, "HSE06 against r²SCAN+rVV10": {"on_each_member's_sign": {"agree": 1, "disagree": 0, "too_close_to_tell": 1}, "on_each_pair's_order": {"agree": 1, "disagree": 0}, "mean_difference": 0.0085, "mean_absolute_difference_as_percent_of_the_mean_size": 10.0, "mean_absolute_difference_in_changes_between_members_as_percent_of_their_mean_size": 11.0}}}, {"quantity": "the highest climb to pass the defect, in the harder direction, less the clean wall's barrier, in eV", "methods_and_checks": ["Plane-wave PAW DFT at 0 K in the DFT code. The structures are r²SCAN+rVV10's, and the other methods are single points on those, scaled to their own lattices. These barriers are for a periodic cell, and none has been checked against a measurement. In AlN eight defects' effects on one changed by 100% of their mean size, on average, in a cell of twice the area. The wall was held flat, so that all the rows of atoms in one plane reverse together. A wall that moves row by row meets lower barriers."], "members": [{"member": "one defect to 93 Å²", "r²SCAN+rVV10": 0.204, "r²SCAN": 0.213, "PBEsol": 0.167, "LDA": 0.164, "HSE06": 0.225}, {"member": "one defect to 185 Å²", "r²SCAN+rVV10": 0.081, "r²SCAN": 0.081, "PBEsol": 0.058, "LDA": 0.06, "HSE06": 0.087}], "agreement": {"margin": 0.02, "all methods": {"on_each_member's_sign": {"agree": 2, "disagree": 0}, "on_each_pair's_order": {"agree": 1, "disagree": 0}}, "r²SCAN against r²SCAN+rVV10": {"on_each_member's_sign": {"agree": 2, "disagree": 0}, "on_each_pair's_order": {"agree": 1, "disagree": 0}, "mean_difference": 0.0045, "mean_absolute_difference_as_percent_of_the_mean_size": 3.2, "mean_absolute_difference_in_changes_between_members_as_percent_of_their_mean_size": 7.3}, "PBEsol against r²SCAN+rVV10": {"on_each_member's_sign": {"agree": 2, "disagree": 0}, "on_each_pair's_order": {"agree": 1, "disagree": 0}, "mean_difference": -0.03, "mean_absolute_difference_as_percent_of_the_mean_size": 21.1, "mean_absolute_difference_in_changes_between_members_as_percent_of_their_mean_size": 11.4}, "LDA against r²SCAN+rVV10": {"on_each_member's_sign": {"agree": 2, "disagree": 0}, "on_each_pair's_order": {"agree": 1, "disagree": 0}, "mean_difference": -0.0305, "mean_absolute_difference_as_percent_of_the_mean_size": 21.4, "mean_absolute_difference_in_changes_between_members_as_percent_of_their_mean_size": 15.4}, "HSE06 against r²SCAN+rVV10": {"on_each_member's_sign": {"agree": 2, "disagree": 0}, "on_each_pair's_order": {"agree": 1, "disagree": 0}, "mean_difference": 0.0135, "mean_absolute_difference_as_percent_of_the_mean_size": 9.5, "mean_absolute_difference_in_changes_between_members_as_percent_of_their_mean_size": 12.2}}}]}